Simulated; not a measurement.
{"formula": "Rb2Li14Sn3O14", "space_group": "Immm", "property": "Bader charges", "method": {"name": "r²SCAN, with Bader's analysis of the density", "program": "our DFT code", "known_error": "In our tests on over 100 crystals, our DFT code's and VASP's mean charges of an element differed by 0.01 e in the median, and by about 0.3 e at most, in perchlorates, where our DFT code's match a calculation with all the electrons."}, "notes": ["Sites are numbered by element in the order of the structure's list, and are given only where an element's atoms differ by 0.05 e or more.", "A Bader charge is not an oxidation state: in a salt it's usually smaller, and in an alloy it also counts how the atoms share the space.", "Our own script averages the atoms' charges, and gives any maximum of the density on a bond between two like atoms of a non-metal or metalloid to those atoms.", "The values leave out spin–orbit coupling.", "The remaining notes are on the crystal's structure and ground state.", "The gap in r²SCAN is typically 20 to 30% too narrow, by our tests."], "structure": {"cell": {"a": 7.187, "b": 7.778, "c": 12.445}, "sites": [["Rb", "4e", 0.2674, 0, 0], ["Li", "4g", 0, 0.3407, 0], ["Li", "8l", 0, 0.3552, 0.2706], ["Li", "16o", 0.2274, 0.3418, 0.1357], ["Sn", "2c", 0.5, 0.5, 0], ["Sn", "4i", 0, 0, 0.2311], ["O", "4f", 0.2125, 0.5, 0], ["O", "8l", 0, 0.1781, 0.3733], ["O", "8l", 0, 0.2107, 0.1324], ["O", "8m", 0.2847, 0, 0.2454]], "relaxed_in": "r²SCAN", "starting_structure": "a guess, made by putting other elements into another crystal's structure, and relaxing or resizing it with learned potentials"}, "values": {"mean_charges_e": {"Rb": 0.82, "Li": 0.88, "Sn": 2.47, "O": -1.52}, "charges_of_unlike_sites_e": {"O1": -1.57, "O2": -1.48, "O3": -1.53, "O4": -1.54}, "mean_basin_volumes_Å3": {"Rb": 24.0, "Li": 2.9, "Sn": 10.2, "O": 16.3}}, "ground_state": {"method": "r²SCAN", "program": "our DFT code", "energy_above_hull_meV_per_atom": 0, "magnetic_order": "none"}, "run_times": {"this_property": ["Our DFT code, r²SCAN single point with Bader charges (33 atoms, 135 k-points): 13 s on 16 vCPUs (Intel Xeon)."]}}